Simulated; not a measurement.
{"property": "segregation of a dopant, solute or vacancy to a planar fault", "host": "CdTe", "host_structure": "zinc-blende", "fault": "coherent twin boundary on (1 1 1)", "guest": "Br on a site of Te, at a charge of +1", "series": ["Guests on sites of Te at the coherent twin boundary on (1 1 1) in zinc-blende CdTe"], "definition": "A segregation energy is that of the cell with the guest at a site, less that with it at the reference, 9.0 Å from the fault's middle. A negative one means that the fault binds the guest. The twin is a rotated one, which keeps the crystal's polarity. The cell has a uniform background of opposite charge, and no free carriers. The record is for this charge alone, which needn't be the stable one. The fault is polar: in r²SCAN an electron's potential energy steps by +0.008 eV across it, as the height rises towards the cation face. So a positive guest lies 0.008 eV higher anywhere below the fault, until free carriers screen the step. Its energies are shifted to count from the crystal on the other side, with the repeated cell's own field taken out. Every method takes r²SCAN's step, so they agree more than they otherwise would.", "method": "r²SCAN, with plane waves and PAW, in a fixed periodic cell of 240 sites, in which the faults lie 19 Å apart and the guest 16.1 Å from its images. The learned potential PET-MAD, which knows no charge, relaxed 20 starts, with the guest or its neighbours pushed off each site. r²SCAN relaxed every atom, from each ideal site, shaken and without symmetry. The plane waves faded out smoothly about a cutoff of 390 eV, with Gaussian smearing of 0.01 eV, and energies are taken to zero width. The k-mesh was 2×2×1, shifted off Γ. The DFT code's search for lower electronic states ran on each final structure, and included magnetic ones. HSE06 and PBEsol repeated the main sites as single points on r²SCAN's structures, at 300 and 300 eV. The structures were scaled by 0.990 for PBEsol, which brings the pure host to that functional's own volume. There is no spin–orbit coupling, and no vibration or temperature. Neighbours are listed out to 3.46 Å, or to 1.22 times the nearest one's distance if that is more.", "known_errors": "No segregation energy has been checked against a measurement. Wider or longer cells moved ten guests' energies by 0.003 eV (3%) on average, and at most by 0.019. A search with about three times the starts, and harder shakes, changed one of 32 cases drawn at random by over 0.01 eV: an interstitial H, by 0.08. None of those guests had a lone pair.", "segregation_energy_on_the_site_nearest_the_fault's_middle_eV": {"r2SCAN": -0.01, "HSE06": -0.009, "PBEsol": -0.012}, "agreement": "A method is within 0.01 of zero, so the sign is unsure. They span 0.003, or 29% of their mean size.", "sites": [{"height_ang": 1.42, "segregation_energy_eV": {"r2SCAN": -0.01, "HSE06": -0.009, "PBEsol": -0.012}, "r2SCAN": {"without_the_guest": {"stacking": "hexagonal", "neighbours_ang": "4 Cd at 2.841", "bader_charge_e": -0.62}, "neighbours_ang": "1 Cd at 2.984, 1 Cd at 2.992, 2 Cd at 2.999", "move_off_the_site_ang": 0.0, "bader_charge_e": -0.62, "gap_on_a_mesh_that_misses_the_band_edges_eV": 1.6}}, {"height_ang": -2.37, "segregation_energy_eV": {"r2SCAN": 0.006, "HSE06": 0.007, "PBEsol": 0.007}, "r2SCAN": {"without_the_guest": {"stacking": "cubic", "neighbours_ang": "4 Cd at 2.841", "bader_charge_e": -0.62}, "neighbours_ang": "1 Cd at 2.991, 3 Cd at 2.997", "move_off_the_site_ang": 0.01, "bader_charge_e": -0.62, "gap_on_a_mesh_that_misses_the_band_edges_eV": 1.59}}, {"height_ang": 5.21, "segregation_energy_eV": {"r2SCAN": 0.001}, "r2SCAN": {"without_the_guest": {"stacking": "cubic", "neighbours_ang": "4 Cd at 2.840", "bader_charge_e": -0.62}, "neighbours_ang": "4 Cd at 2.994", "move_off_the_site_ang": 0.0, "bader_charge_e": -0.62, "gap_on_a_mesh_that_misses_the_band_edges_eV": 1.59}}, {"height_ang": -6.16, "segregation_energy_eV": {"r2SCAN": 0.008}, "r2SCAN": {"without_the_guest": {"stacking": "cubic", "neighbours_ang": "4 Cd at 2.840", "bader_charge_e": -0.62}, "neighbours_ang": "4 Cd at 2.994", "move_off_the_site_ang": 0.0, "bader_charge_e": -0.62, "gap_on_a_mesh_that_misses_the_band_edges_eV": 1.59}}, {"height_ang": 8.99, "role": "the reference", "stands_at_eV": 0.0, "r2SCAN": {"without_the_guest": {"stacking": "cubic", "neighbours_ang": "4 Cd at 2.840", "bader_charge_e": -0.62}, "neighbours_ang": "1 Cd at 2.986, 2 Cd at 2.996, 1 Cd at 3.000", "move_off_the_site_ang": 0.0, "bader_charge_e": -0.62, "gap_on_a_mesh_that_misses_the_band_edges_eV": 1.59}}], "clean_fault_r2SCAN": {"energy_mJ_per_m2": 4.6, "expansion_along_the_normal_ang": 0.01, "volume_for_each_site_ang3": 35.27}, "perfect_crystal_r2SCAN": {"space_group": "F-43m (216)", "unstrained_cell_to_which_the_indices_refer": {"a_ang": 6.558, "b_ang": 6.558, "c_ang": 6.558, "alpha": 90.0, "beta": 90.0, "gamma": 90.0}, "bulk_modulus_at_fixed_shape_and_sites_GPa": 40, "unstrained_gap_eV": 1.17}, "structures_r2SCAN": {"about": "The atoms are those nearest the guest, in Å from it, with z along the fault's normal.", "cell_ang": [[13.911, -8.031, 0.0], [0.0, 16.063, 0.0], [0.0, 0.0, 37.88]], "at_a_height_of_1.42_ang": ["Br 0.000 0.000 0.000", "Cd -2.438 1.409 0.987", "Cd 2.446 1.412 0.990", "Cd 0.000 -2.829 0.991", "Cd 0.001 0.000 -3.000", "Te -2.291 1.323 3.781", "Te 2.292 1.323 3.783", "Te 0.001 -2.646 3.784", "Te -4.624 -0.031 -0.020", "Te -2.285 4.021 -0.020", "Te 2.286 4.022 -0.020", "Te 4.627 -0.032 -0.020", "Te -2.341 -3.991 -0.020", "Te 2.342 -3.991 -0.021", "Te 2.334 1.346 -3.766", "Te 0.001 -2.694 -3.765", "Te -2.332 1.346 -3.766"], "at_the_reference": ["Br 0.000 0.000 0.000", "Cd -2.437 1.409 0.995", "Cd 2.445 1.412 0.999", "Cd -0.001 0.000 -2.997", "Cd 0.001 -2.828 0.999", "Te -2.289 1.322 3.788", "Te 2.293 1.322 3.790", "Te 0.003 -2.646 3.790", "Te -4.623 -0.025 -0.022", "Te -2.291 4.018 -0.022", "Te 2.292 4.019 -0.022", "Te 4.626 -0.025 -0.021", "Te 2.331 -1.346 -3.763", "Te -2.335 -3.994 -0.022", "Te 2.336 -3.994 -0.022", "Te -2.332 -1.346 -3.764", "Te 0.000 2.692 -3.764"]}, "run_times": ["r²SCAN relaxation of the perfect crystal, in the DFT code (2 atoms): 9 s on 8 vCPUs (AMD EPYC).", "r²SCAN relaxation of a fault, with single points of it and of the perfect crystal, in the DFT code, 2 runs (20 to 36 atoms): 92 to 257 s each on 16 vCPUs (AMD EPYC).", "a search of a guest's sites and forms on the learned potential PET-MAD (240 atoms): 119 s on 16 vCPUs (AMD EPYC).", "r²SCAN runs of the wide cell without a guest, in the DFT code, 2 runs (240 atoms): 76 to 356 s each on 16 vCPUs (AMD EPYC).", "r²SCAN relaxation and single point of a guest at one site, in the DFT code, 3 runs (240 atoms): 583 to 1,722 s each on 32 vCPUs (AMD EPYC, Intel Xeon).", "r²SCAN relaxation and single point of a guest at one site, in the DFT code, 2 runs (240 atoms): 36 to 38 s each on one H100.", "HSE06 single points on r²SCAN's structures, in the DFT code (240 atoms): 164 s on one H100.", "PBEsol search for the perfect crystal's volume, in the DFT code (2 atoms): 4 s on 8 vCPUs (AMD EPYC).", "PBEsol single points on r²SCAN's structures, in the DFT code, 3 runs (240 atoms): 412 to 816 s each on 16 vCPUs (AMD EPYC 9755, Intel Xeon)."]}